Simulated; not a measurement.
{"material": "C2/m CuAl(10-1) on Cm B₄C(010)", "family": "metals on semiconductors and insulators", "design": {"substrate": "B4C", "film": "CuAl", "fit": 1}, "method": "One abrupt interface between two stoichiometric slabs in vacuum, at 0 K, with the film strained to the substrate. Indices are on the axes of each space group's standard setting. Each crystal was relaxed beforehand in r²SCAN+rVV10 in VASP. The learned potential PET-MAD ranked its faces and endings, and with D3 chose the arrangement, and but for magnetic metals and some other magnets set the film's thinning and inner displacements and each slab's far face, which DFT holds as they are. r²SCAN+rVV10 in our DFT code (PAW, 480 eV, dipole correction) relaxed up to 6 Å on each side of the interface, and the same atoms of each slab alone, for up to three pairs of endings. The values are those of the pair with the highest work of separation less the cost of its two cuts, which is the potential's less what the bare slabs gain in DFT. That pair's bare substrate is then looked up in a table, made once beforehand, of the slabs that this library's calculations relaxed for the same cut of that face. The lowest in the same cell and on the same k-mesh is taken, unless one on another mesh, or in a smaller cell that tiles this one, is clearly lower. Any with more paired anions is passed over. The table's slab is run as it stands, in this cell and on this k-mesh, and here it's 0.28 J/m² lower than the search's own. So the work of separation, the substrate's bare levels and the dipole are that slab's. The bare film is the search's own, and may not be its lowest. The field that carries the joined cell's band edges to the interface is still fitted with the search's own slab. Band edges are those of the unstrained bulk crystals in HSE06, plus any spin–orbit shift, lined up by the atoms' potentials in each slab's middle, and followed to the interface along any field there.", "check_against_measurements": {"summary": "The barriers were compared with published measurements on 249 pairs, whatever face was measured and with a pair's two barriers related by its measured gap, and were 0.45 eV off for electrons and 0.53 for holes (root mean square), with the largest misses on wide gaps. Their differences between two substrates under one metal beat predicting none, though for electrons only narrowly without the gaps of over 5 eV, but those between two metals on one substrate didn't: they were 0.44 eV off against 0.38, though 70% of those measured at 0.2 eV or more had the right sign. The works were compared with those of 62 pairs, mostly from liquid drops on ceramics or glass and then raised by 28% (the median by which the solid metals' calculated surface energies exceed their liquids' measured surface tensions), and were 0.76 J/m² too high on average, most of all on nitrides, SiC and diamond, and their differences were worse than predicting none (1.04 against 0.54 J/m²). The dipole is unchecked. Where two metals' barriers were calculated to differ by 0.65 eV or more, the measured difference was typically a third of that, so a ranking of metals is the calculation's, and may not hold in real contacts. The 25 electron barriers that were calculated at 0.6 eV or less, with 1.5 eV or more for holes, were 0.5 eV too low on average. About a fifth of the library was added after this comparison: most of its magnets, ordered alloys and semimetals, every crystal of over 24 atoms, and those with Pr, Nd or a noble gas. Eleven electron barriers with those metals, seven of them Cr's, were then 0.77 eV off, or 0.43 without Cr on BN, which was 2.2 eV too low. Three more were stopped unfinished.", "properties": {"electron barrier": {"bar": "missed, with an error in a change of substrate of 0.63 eV, against a bar of 0.40 and 1.31 for predicting no change", "least_change_taken_as_resolved": "0.65 eV"}, "hole barrier": {"bar": "missed, with an error in a change of substrate of 0.80 eV, against a bar of 0.40 and 1.71 for predicting no change", "least_change_taken_as_resolved": "0.8 eV"}}, "failed": {"a barrier's change between two metals on one substrate": "an error of 0.44 eV, against a bar of 0.40 and 0.38 for predicting no change", "work of separation": "an error in a change of 1.04 J/m², against a bar of 0.45 and 0.54 for predicting no change"}}, "known_limit": "Against measurements of liquid metals on crystals with a gap, this method's works of separation did worse than predicting no change. They are those of ideal, clean faces, and can be many times the measured ones, above all on diamond, SiC and nitrides.", "warnings": ["B₄C is a small ordered cell, which stands for a crystal whose mixed atoms are usually disordered. Its gap and band edges may differ from a random one's by a few tenths of an eV.", "Real boron carbide's gap is much narrower than any ordered cell's.", "Nothing tests how far the two crystals would react in time, or whether this interface could be grown. Other faces, endings or oxygen contents can give very different values."], "caution": "Some of these results are doubtful; see the notes after them.", "substrate": {"formula": "B4C", "space_group": "Cm", "lattice_lengths_A": [8.747, 5.592, 5.041], "face": "(010)", "cells_in_the_ending": 1, "outer_planes_before_relaxing": "B₂, B₂ at 0.5 Å, B₄C₃ at 1.4 Å, B₂ at 2.3 Å", "on_the_relaxed_bare_face": "each element's outermost atom lies at a depth of 0.0 Å for B and 1.2 Å for C", "hse06_gap_eV": 3.78, "r2scan_rvv10_gap_without_spin_orbit_coupling_eV": 3.19, "spin_orbit_coupling_included": false, "bare_ionisation_energy_eV": 6.37, "bare_electron_affinity_eV": 2.59}, "film": {"formula": "CuAl", "space_group": "C2/m", "lattice_lengths_A": [11.932, 4.062, 6.834], "face": "(10-1)", "cells_in_the_ending": 1, "outer_planes_before_relaxing": "Al, CuAl at 0.9 Å, Al at 1.3 Å, Cu₃Al at 2.1 Å", "on_the_relaxed_bare_face": "each element's outermost atom lies at a depth of 0.0 Å for Al and 0.8 Å for Cu", "note": "The lattice lengths are the unstrained crystal's, and the bare levels the strained film's.", "bare_work_function_eV": 4.3}, "fit": "3 cells of CuAl(10-1) on 3 of B₄C(010), with [101] along [102], in 115.9 Å² and 390 atoms; the film is strained by +0.5% and −3.3% in the plane and +1.3% along its normal", "values": {"electron_barrier_eV": 1.96, "hole_barrier_eV": 1.83, "work_of_separation_J_per_m2": 3.57, "shortest_distance_across_A": 1.96, "interface_dipole_eV": -0.24}, "standard_errors": {}, "definitions": {"electron_barrier_eV": "The substrate's conduction edge less the Fermi level.", "hole_barrier_eV": "The Fermi level less the substrate's valence edge.", "work_of_separation_J_per_m2": "The energy to part the interface into two relaxed slabs, with the film still strained.", "shortest_distance_across_A": "The shortest distance between an atom of the substrate and one of the film.", "interface_dipole_eV": "How far joining raises the film's levels against the substrate's, from where a common vacuum level puts them."}, "search": ["the learned potential PET-MAD, with D3's dispersion, relaxed 96 placings of 6 pairs of endings, and has a work of separation of 4.04 J/m² for this one, against its own bare slabs", "B₄C ends, before relaxing and in one cell of its face, in B₂, B₂ at 0.5 Å, B₄C₃ at 1.4 Å, B₂ at 2.3 Å", "CuAl ends, before relaxing and in one cell of its face, in Al, CuAl at 0.9 Å, Al at 1.3 Å, Cu₃Al at 2.1 Å"], "other_endings": ["with CuAl ending in Cu, Al at 0.3 Å, Cu₃Al at 1.1 Å, Al at 1.9 Å, the search's own cells rank 0.24 J/m² behind in the same DFT, and that pair was taken no further", "with CuAl ending in CuAl, Al at 0.5 Å, Cu₃Al at 1.3 Å, Al at 2.1 Å, the search's own cells rank 0.37 J/m² behind in the same DFT, and that pair was taken no further"], "bonding": "shortest distance across 1.96 Å (Al–C, the film's atom first); contacts within 1.17 times their covalent radii and 0.7 Å of both atoms' shortest: Al–C 5.2 per nm² at 1.96–2.21 Å, Cu–B 7.8 per nm² at 2.06–2.32 Å, Al–B 8.6 per nm² at 2.13–2.38 Å", "structure": {"cell_A": [[5.872, 7.666, 0.0], [-9.252, 7.666, 0.0], [0.0, 0.0, 44.8]], "symbols": "B B B B B B B B C C C B B B B B B B B B B B B C C C B B B B B B B B B B B B C C C B B B B B B B B B B B B C C C B B B B B B B B B B B B C C C B B B B B B B B B B B B C C C B B B B B B B B B B B B C C C B B B B B B B B B B B B C C C B B B B B B B B B B B B C C C B B B B B B B B B B B B C C C B B B B B B B B B B B B C C C B B B B B B B B B B B B C C C B B B B B B B B B B B B C C C B B B B B B B B B B B B C C C B B B B B B B B B B B B C C C B B B B B B B B B B B B C C C B B B B B B B B B B B B C C C B B B B B B B B B B B B C C C B B B B Cu Al Cu Cu Al Cu Al Cu Al Al Cu Al Cu Cu Al Cu Al Cu Al Al Cu Al Cu Cu Al Cu Al Cu Al Al Cu Al Cu Cu Al Cu Al Cu Al Al Cu Al Cu Cu Al Cu Al Cu Al Al Cu Al Cu Cu Al Cu Al Cu Al Al Cu Al Cu Cu Al Cu Al Cu Al Al Cu Al Cu Cu Al Cu Al Cu Al Al Cu Al Cu Cu Al Cu Al Cu Al Al Cu Al Cu Cu Al Cu Al Cu Al Al Cu Al Cu Cu Al Cu Al Cu Al Al Cu Al Cu Cu Al Cu Al Cu Al Al", "substrate_atoms": 270, "positions_from_the_learned_potential_A": [[-1.21, 12.54, 7.3], [-5.67, 5.7, 7.29], [0.2, 11.83, 7.83], [-7.07, 6.41, 7.84], [-1.31, 11.43, 8.6], [-4.58, 5.27, 8.61], [-5.52, 6.82, 8.59], [-0.91, 9.14, 8.35], [-2.15, 12.97, 8.63], [0.1, 8.23, 8.72], [-1.94, 10.05, 8.71], [-7.11, 6.59, 9.55], [0.25, 11.68, 9.55], [0.87, 8.69, 9.96], [-2.68, 9.57, 9.97], [-5.61, 5.76, 10.04], [-1.25, 12.51, 10.05], [-2.69, 7.86, 10.51], [0.87, 10.39, 10.52], [-4.21, 7.67, 11.41], [-1.67, 9.08, 11.41], [-2.64, 10.59, 11.41], [-3.04, 12.98, 11.46], [-0.03, 9.17, 11.42], [-1.96, 12.05, 11.41], [-4.94, 6.26, 11.41], [0.86, 10.4, 12.31], [-2.68, 7.86, 12.32], [-1.24, 12.52, 12.77], [-5.61, 5.76, 12.78], [-2.67, 9.59, 12.83], [0.87, 8.68, 12.85], [0.26, 11.69, 13.3], [-7.12, 6.57, 13.31], [-1.28, 11.5, 14.21], [-4.61, 5.25, 14.21], [-5.58, 6.77, 14.21], [-0.95, 9.15, 14.21], [-2.13, 13.01, 14.21], [0.14, 8.22, 14.21], [-2.02, 10.1, 14.21], [-7.12, 6.57, 15.11], [0.26, 11.69, 15.11], [0.87, 8.68, 15.57], [-2.67, 9.59, 15.58], [-5.61, 5.76, 15.63], [-1.24, 12.52, 15.64], [-2.68, 7.86, 16.09], [0.86, 10.4, 16.1], [-4.21, 7.66, 17.0], [-1.68, 9.08, 17.0], [-2.64, 10.6, 17.0], [-3.06, 12.99, 17.0], [-0.03, 9.17, 17.0], [-1.97, 12.06, 17.0], [-4.95, 6.27, 17.0], [0.86, 10.4, 17.9], [-2.68, 7.86, 17.91], [-1.24, 12.52, 18.36], [-5.61, 5.76, 18.37], [-2.67, 9.59, 18.42], [0.87, 8.68, 18.44], [0.26, 11.69, 18.89], [-7.12, 6.57, 18.9], [-1.28, 11.5, 19.8], [-4.61, 5.24, 19.8], [-5.58, 6.76, 19.8], [-0.91, 9.16, 19.75], [-2.13, 12.99, 19.8], [0.15, 8.21, 19.8], [-2.0, 10.08, 19.8], [-7.1, 6.56, 20.71], [0.25, 11.69, 20.7], [0.85, 8.65, 21.18], [-2.68, 9.57, 21.15], [-5.58, 5.74, 21.24], [-1.22, 12.52, 21.24], [-2.71, 7.84, 21.7], [0.85, 10.4, 21.67], [-4.27, 7.67, 22.6], [-1.71, 9.05, 22.59], [-2.66, 10.62, 22.55], [-3.0, 12.99, 22.74], [-0.07, 9.09, 22.6], [-1.95, 12.04, 22.56], [-4.79, 6.24, 22.48], [0.77, 10.32, 23.44], [-2.78, 7.92, 23.54], [-2.73, 9.65, 24.05], [0.82, 8.63, 24.06], [3.0, 4.87, 7.3], [-4.84, 13.37, 7.29], [-4.84, 11.83, 7.83], [3.01, 6.41, 7.84], [-6.36, 11.43, 8.6], [-3.75, 12.94, 8.61], [4.56, 6.82, 8.59], [-5.95, 9.14, 8.35], [2.06, 5.3, 8.63], [-4.94, 8.23, 8.72], [-6.98, 10.05, 8.71], [2.97, 6.59, 9.55], [-4.79, 11.68, 9.55], [-4.17, 8.69, 9.96], [-7.72, 9.57, 9.97], [-4.78, 13.43, 10.04], [2.96, 4.85, 10.05], [-7.73, 7.86, 10.51], [-4.17, 10.39, 10.52], [-0.0, 0.01, 11.41], [-6.71, 9.08, 11.41], [1.57, 2.93, 11.41], [1.17, 5.32, 11.46], [-5.07, 9.17, 11.42], [2.25, 4.38, 11.41], [-4.11, 13.93, 11.41], [-4.18, 10.4, 12.31], [-7.72, 7.86, 12.32], [2.97, 4.85, 12.77], [-4.78, 13.42, 12.78], [-7.72, 9.59, 12.83], [-4.17, 8.68, 12.85], [-4.79, 11.69, 13.3], [2.97, 6.57, 13.31], [-6.32, 11.5, 14.21], [-3.78, 12.92, 14.21], [4.5, 6.77, 14.21], [-5.99, 9.15, 14.21], [2.08, 5.34, 14.21], [-4.9, 8.22, 14.21], [-7.06, 10.1, 14.21], [2.97, 6.57, 15.11], [-4.79, 11.69, 15.11], [-4.17, 8.68, 15.57], [-7.72, 9.59, 15.58], [-4.78, 13.42, 15.63], [2.97, 4.85, 15.64], [-7.72, 7.86, 16.09], [-4.18, 10.4, 16.1], [-3.38, 15.33, 17.0], [-6.72, 9.08, 17.0], [1.57, 2.94, 17.0], [1.15, 5.32, 17.0], [-5.07, 9.17, 17.0], [2.24, 4.39, 17.0], [-4.12, 13.93, 17.0], [-4.18, 10.4, 17.9], [-7.72, 7.86, 17.91], [2.97, 4.85, 18.36], [-4.78, 13.42, 18.37], [-7.72, 9.59, 18.42], [-4.17, 8.68, 18.44], [-4.79, 11.69, 18.89], [2.97, 6.57, 18.9], [2.93, 3.83, 19.78], [-3.77, 12.92, 19.79], [4.52, 6.77, 19.8], [-5.98, 9.13, 19.75], [2.08, 5.32, 19.79], [-4.89, 8.21, 19.79], [-7.05, 10.09, 19.8], [2.98, 6.57, 20.69], [-4.78, 11.7, 20.66], [-4.2, 8.68, 21.14], [-7.73, 9.59, 21.17], [-4.76, 13.41, 21.21], [2.97, 4.85, 21.19], [-7.75, 7.85, 21.7], [-4.19, 10.41, 21.62], [5.81, 7.63, 22.62], [-6.74, 9.11, 22.59], [1.6, 2.97, 22.6], [1.24, 5.31, 22.72], [-5.12, 9.18, 22.54], [2.33, 4.4, 22.59], [-4.14, 13.85, 22.63], [-4.24, 10.44, 23.36], [-7.78, 7.92, 23.5], [1.47, 1.98, 24.06], [-4.3, 8.78, 23.98], [-2.04, 4.87, 7.3], [-0.63, 5.7, 7.29], [-0.63, 4.17, 7.83], [-2.03, 6.41, 7.84], [-2.15, 3.76, 8.6], [0.46, 5.27, 8.61], [-0.48, 6.82, 8.59], [-1.74, 1.48, 8.35], [-2.98, 5.3, 8.63], [5.14, 8.23, 8.72], [-2.77, 2.39, 8.71], [-2.07, 6.59, 9.55], [-0.58, 4.01, 9.55], [0.04, 1.02, 9.96], [2.36, 9.57, 9.97], [-0.56, 5.76, 10.04], [-2.08, 4.85, 10.05], [2.35, 7.86, 10.51], [0.04, 2.72, 10.52], [0.83, 7.67, 11.41], [3.37, 9.08, 11.41], [-3.47, 2.93, 11.41], [-3.87, 5.32, 11.46], [-0.86, 1.5, 11.42], [-2.79, 4.38, 11.41], [0.1, 6.26, 11.41], [0.03, 2.73, 12.31], [2.36, 7.86, 12.32], [-2.07, 4.85, 12.77], [-0.57, 5.76, 12.78], [2.37, 9.59, 12.83], [0.04, 1.02, 12.85], [-0.58, 4.02, 13.3], [-2.08, 6.57, 13.31], [-2.11, 3.83, 14.21], [0.43, 5.25, 14.21], [-0.54, 6.77, 14.21], [-1.78, 1.49, 14.21], [-2.96, 5.34, 14.21], [5.18, 8.22, 14.21], [-2.85, 2.44, 14.21], [-2.08, 6.57, 15.11], [-0.58, 4.02, 15.11], [0.04, 1.02, 15.57], [2.37, 9.59, 15.58], [-0.57, 5.76, 15.63], [-2.07, 4.85, 15.64], [2.36, 7.86, 16.09], [0.03, 2.73, 16.1], [0.83, 7.66, 17.0], [3.36, 9.08, 17.0], [-3.47, 2.94, 17.0], [-3.89, 5.32, 17.0], [-0.86, 1.51, 17.0], [-2.8, 4.39, 17.0], [0.09, 6.27, 17.0], [0.03, 2.73, 17.9], [2.36, 7.86, 17.91], [-2.07, 4.85, 18.36], [-0.57, 5.76, 18.37], [2.37, 9.59, 18.42], [0.04, 1.02, 18.44], [-0.58, 4.02, 18.89], [-2.08, 6.57, 18.9], [-2.12, 3.83, 19.79], [0.43, 5.25, 19.78], [-0.54, 6.76, 19.8], [-1.78, 1.48, 19.76], [-2.97, 5.33, 19.79], [5.19, 8.22, 19.8], [-2.85, 2.42, 19.81], [-2.08, 6.56, 20.69], [-0.58, 4.03, 20.67], [0.01, 1.02, 21.16], [2.34, 9.6, 21.18], [-0.56, 5.73, 21.2], [-2.11, 4.84, 21.2], [2.35, 7.85, 21.7], [0.04, 2.77, 21.65], [0.8, 7.59, 22.64], [3.33, 9.14, 22.59], [-3.47, 2.99, 22.61], [-3.78, 5.4, 23.13], [-0.9, 1.53, 22.56], [-2.76, 4.41, 22.57], [0.09, 6.16, 22.6], [-0.01, 2.77, 23.38], [2.34, 7.93, 23.48], [2.29, 9.61, 24.06], [-0.07, 1.07, 23.98], [3.25, 4.26, 37.51], [1.73, 2.3, 37.04], [-5.19, 9.7, 36.65], [-0.55, 2.63, 36.41], [-3.72, 11.6, 36.81], [-2.37, 13.45, 36.2], [0.23, 0.37, 35.76], [4.53, 5.99, 35.58], [-6.16, 11.7, 35.12], [-5.8, 8.97, 34.43], [-7.37, 6.91, 34.14], [-3.14, 12.43, 34.01], [5.4, 7.12, 33.27], [3.9, 5.18, 33.08], [0.97, 1.34, 33.14], [2.38, 3.21, 32.93], [1.63, 5.52, 32.29], [0.05, 3.46, 32.0], [-1.49, 1.41, 31.79], [4.79, 6.38, 31.01], [3.24, 4.33, 30.8], [1.67, 2.27, 30.51], [0.92, 4.58, 29.83], [-0.6, 2.61, 29.73], [2.33, 6.46, 29.74], [3.75, 8.32, 29.58], [0.22, 0.42, 28.89], [4.5, 5.92, 28.63], [2.93, 3.97, 28.34], [0.26, 3.74, 27.66], [-7.37, 6.96, 27.37], [-3.1, 12.44, 27.04], [-3.84, 14.71, 26.57], [3.88, 5.18, 26.22], [0.83, 1.3, 26.19], [2.33, 3.15, 26.11], [1.61, 5.54, 25.67], [0.03, 3.56, 25.27], [3.9, 8.01, 24.91], [-5.36, 12.58, 23.76], [-2.92, 9.37, 37.51], [-4.44, 7.41, 37.04], [-2.11, 7.14, 36.65], [-6.72, 7.74, 36.41], [-0.64, 9.05, 36.81], [0.72, 10.89, 36.2], [-5.94, 5.48, 35.76], [-1.63, 11.11, 35.58], [-3.08, 9.14, 35.12], [-2.71, 6.41, 34.43], [-4.29, 4.35, 34.14], [-0.05, 9.88, 34.01], [-0.77, 12.24, 33.27], [-2.26, 10.29, 33.08], [-5.2, 6.45, 33.14], [-3.79, 8.32, 32.93], [-4.54, 10.63, 32.29], [-6.11, 8.57, 32.0], [-7.66, 6.52, 31.79], [-1.38, 11.49, 31.01], [-2.93, 9.44, 30.8], [-4.5, 7.38, 30.51], [-5.24, 9.69, 29.84], [-6.77, 7.73, 29.71], [-3.82, 11.54, 29.68], [-2.42, 13.43, 29.55], [-5.94, 5.54, 28.88], [-1.64, 11.13, 28.56], [-3.18, 9.11, 28.33], [-5.91, 8.96, 27.65], [-4.33, 4.32, 27.41], [0.01, 9.96, 27.1], [-0.74, 12.27, 26.39], [-2.22, 10.25, 26.11], [-5.17, 6.46, 26.28], [-3.83, 8.36, 26.15], [-4.57, 10.66, 25.5], [-6.13, 8.54, 25.23], [-7.61, 6.37, 25.0], [-1.08, 11.38, 24.2], [0.16, 6.81, 37.51], [-1.35, 4.86, 37.04], [0.98, 4.59, 36.65], [-3.63, 5.19, 36.41], [2.45, 6.49, 36.81], [3.8, 8.34, 36.2], [-2.85, 2.92, 35.76], [1.45, 8.55, 35.58], [0.01, 6.58, 35.12], [0.37, 3.86, 34.43], [-1.21, 1.8, 34.14], [3.03, 7.32, 34.01], [2.31, 9.68, 33.27], [0.82, 7.74, 33.08], [-2.12, 3.89, 33.14], [-0.71, 5.77, 32.93], [-1.45, 8.08, 32.29], [-3.03, 6.01, 32.0], [-4.58, 3.96, 31.79], [1.7, 8.93, 31.01], [0.16, 6.88, 30.8], [-1.42, 4.82, 30.51], [-2.16, 7.15, 29.8], [-3.67, 5.18, 29.7], [-0.74, 9.01, 29.68], [0.68, 10.88, 29.59], [-2.84, 2.98, 28.87], [1.44, 8.62, 28.56], [-0.06, 6.56, 28.33], [-2.76, 6.39, 27.58], [-1.28, 1.75, 27.35], [3.02, 7.35, 27.26], [2.38, 9.69, 26.21], [0.8, 7.81, 26.14], [-2.14, 3.93, 26.31], [-0.73, 5.8, 26.17], [-1.36, 8.05, 25.28], [-2.92, 6.17, 25.06], [-4.5, 4.12, 24.97], [-1.16, 4.94, 23.66]], "relaxed_positions_A": [[-1.21, 12.54, 7.3], [-5.67, 5.7, 7.29], [0.2, 11.83, 7.83], [-7.07, 6.41, 7.84], [-1.31, 11.43, 8.6], [-4.58, 5.27, 8.61], [-5.52, 6.82, 8.59], [-0.91, 9.14, 8.35], [-2.15, 12.97, 8.63], [0.1, 8.23, 8.72], [-1.94, 10.05, 8.71], [-7.11, 6.59, 9.55], [0.25, 11.68, 9.55], [0.87, 8.69, 9.96], [-2.68, 9.57, 9.97], [-5.61, 5.76, 10.04], [-1.25, 12.51, 10.05], [-2.69, 7.86, 10.51], [0.87, 10.39, 10.52], [-4.21, 7.67, 11.41], [-1.67, 9.08, 11.41], [-2.64, 10.59, 11.41], [-3.04, 12.98, 11.46], [-0.03, 9.17, 11.42], [-1.96, 12.05, 11.41], [-4.94, 6.26, 11.41], [0.86, 10.4, 12.31], [-2.68, 7.86, 12.32], [-1.24, 12.52, 12.77], [-5.61, 5.76, 12.78], [-2.67, 9.59, 12.83], [0.87, 8.68, 12.85], [0.26, 11.69, 13.3], [-7.12, 6.57, 13.31], [-1.28, 11.5, 14.21], [-4.61, 5.25, 14.21], [-5.58, 6.77, 14.21], [-0.95, 9.15, 14.21], [-2.13, 13.01, 14.21], [0.14, 8.22, 14.21], [-2.02, 10.1, 14.21], [-7.12, 6.57, 15.11], [0.26, 11.69, 15.11], [0.87, 8.68, 15.57], [-2.67, 9.59, 15.58], [-5.61, 5.76, 15.63], [-1.24, 12.52, 15.64], [-2.68, 7.86, 16.09], [0.86, 10.4, 16.1], [-4.21, 7.66, 17.0], [-1.68, 9.08, 17.0], [-2.64, 10.6, 17.0], [-3.06, 12.99, 17.0], [-0.03, 9.17, 17.0], [-1.97, 12.06, 17.0], [-4.95, 6.27, 17.0], [0.86, 10.4, 17.9], [-2.68, 7.86, 17.91], [-1.24, 12.52, 18.36], [-5.61, 5.76, 18.37], [-2.67, 9.59, 18.42], [0.87, 8.68, 18.44], [0.26, 11.69, 18.89], [-7.12, 6.57, 18.9], [-1.27, 11.5, 19.8], [-4.61, 5.25, 19.8], [-5.58, 6.76, 19.8], [-0.94, 9.15, 19.78], [-2.13, 13.0, 19.8], [0.14, 8.22, 19.8], [-2.01, 10.1, 19.8], [-7.11, 6.55, 20.69], [0.25, 11.69, 20.7], [0.85, 8.66, 21.17], [-2.68, 9.59, 21.16], [-5.59, 5.74, 21.24], [-1.23, 12.52, 21.25], [-2.69, 7.85, 21.7], [0.86, 10.41, 21.68], [-4.26, 7.63, 22.63], [-1.71, 9.08, 22.57], [-2.66, 10.66, 22.56], [-2.85, 13.14, 23.12], [-0.06, 9.11, 22.58], [-1.95, 12.07, 22.58], [-4.86, 6.23, 22.53], [0.79, 10.33, 23.45], [-2.75, 7.93, 23.55], [-2.71, 9.66, 24.04], [0.8, 8.66, 24.07], [3.0, 4.87, 7.3], [-4.84, 13.37, 7.29], [-4.84, 11.83, 7.83], [3.01, 6.41, 7.84], [-6.36, 11.43, 8.6], [-3.75, 12.94, 8.61], [4.56, 6.82, 8.59], [-5.95, 9.14, 8.35], [2.06, 5.3, 8.63], [-4.94, 8.23, 8.72], [-6.98, 10.05, 8.71], [2.97, 6.59, 9.55], [-4.79, 11.68, 9.55], [-4.17, 8.69, 9.96], [-7.72, 9.57, 9.97], [-4.78, 13.43, 10.04], [2.96, 4.85, 10.05], [-7.73, 7.86, 10.51], [-4.17, 10.39, 10.52], [-0.0, 0.01, 11.41], [-6.71, 9.08, 11.41], [1.57, 2.93, 11.41], [1.17, 5.32, 11.46], [-5.07, 9.17, 11.42], [2.25, 4.38, 11.41], [-4.11, 13.93, 11.41], [-4.18, 10.4, 12.31], [-7.72, 7.86, 12.32], [2.97, 4.85, 12.77], [-4.78, 13.42, 12.78], [-7.72, 9.59, 12.83], [-4.17, 8.68, 12.85], [-4.79, 11.69, 13.3], [2.97, 6.57, 13.31], [-6.32, 11.5, 14.21], [-3.78, 12.92, 14.21], [4.5, 6.77, 14.21], [-5.99, 9.15, 14.21], [2.08, 5.34, 14.21], [-4.9, 8.22, 14.21], [-7.06, 10.1, 14.21], [2.97, 6.57, 15.11], [-4.79, 11.69, 15.11], [-4.17, 8.68, 15.57], [-7.72, 9.59, 15.58], [-4.78, 13.42, 15.63], [2.97, 4.85, 15.64], [-7.72, 7.86, 16.09], [-4.18, 10.4, 16.1], [-3.38, 15.33, 17.0], [-6.72, 9.08, 17.0], [1.57, 2.94, 17.0], [1.15, 5.32, 17.0], [-5.07, 9.17, 17.0], [2.24, 4.39, 17.0], [-4.12, 13.93, 17.0], [-4.18, 10.4, 17.9], [-7.72, 7.86, 17.91], [2.97, 4.85, 18.36], [-4.78, 13.42, 18.37], [-7.72, 9.59, 18.42], [-4.17, 8.68, 18.44], [-4.79, 11.69, 18.89], [2.97, 6.57, 18.9], [2.93, 3.83, 19.79], [-3.77, 12.92, 19.81], [4.51, 6.77, 19.81], [-6.0, 9.14, 19.78], [2.08, 5.34, 19.79], [-4.91, 8.22, 19.8], [-7.06, 10.1, 19.81], [2.99, 6.57, 20.72], [-4.78, 11.7, 20.68], [-4.18, 8.66, 21.15], [-7.73, 9.59, 21.17], [-4.75, 13.4, 21.25], [2.97, 4.85, 21.21], [-7.74, 7.83, 21.66], [-4.2, 10.41, 21.64], [5.83, 7.6, 22.6], [-6.73, 9.08, 22.57], [1.58, 2.94, 22.62], [1.23, 5.31, 22.75], [-5.09, 9.17, 22.54], [2.31, 4.37, 22.59], [-4.16, 13.82, 22.71], [-4.22, 10.42, 23.39], [-7.73, 7.88, 23.44], [1.53, 1.88, 24.04], [-4.29, 8.77, 24.0], [-2.04, 4.87, 7.3], [-0.63, 5.7, 7.29], [-0.63, 4.17, 7.83], [-2.03, 6.41, 7.84], [-2.15, 3.76, 8.6], [0.46, 5.27, 8.61], [-0.48, 6.82, 8.59], [-1.74, 1.48, 8.35], [-2.98, 5.3, 8.63], [5.14, 8.23, 8.72], [-2.77, 2.39, 8.71], [-2.07, 6.59, 9.55], [-0.58, 4.01, 9.55], [0.04, 1.02, 9.96], [2.36, 9.57, 9.97], [-0.56, 5.76, 10.04], [-2.08, 4.85, 10.05], [2.35, 7.86, 10.51], [0.04, 2.72, 10.52], [0.83, 7.67, 11.41], [3.37, 9.08, 11.41], [-3.47, 2.93, 11.41], [-3.87, 5.32, 11.46], [-0.86, 1.5, 11.42], [-2.79, 4.38, 11.41], [0.1, 6.26, 11.41], [0.03, 2.73, 12.31], [2.36, 7.86, 12.32], [-2.07, 4.85, 12.77], [-0.57, 5.76, 12.78], [2.37, 9.59, 12.83], [0.04, 1.02, 12.85], [-0.58, 4.02, 13.3], [-2.08, 6.57, 13.31], [-2.11, 3.83, 14.21], [0.43, 5.25, 14.21], [-0.54, 6.77, 14.21], [-1.78, 1.49, 14.21], [-2.96, 5.34, 14.21], [5.18, 8.22, 14.21], [-2.85, 2.44, 14.21], [-2.08, 6.57, 15.11], [-0.58, 4.02, 15.11], [0.04, 1.02, 15.57], [2.37, 9.59, 15.58], [-0.57, 5.76, 15.63], [-2.07, 4.85, 15.64], [2.36, 7.86, 16.09], [0.03, 2.73, 16.1], [0.83, 7.66, 17.0], [3.36, 9.08, 17.0], [-3.47, 2.94, 17.0], [-3.89, 5.32, 17.0], [-0.86, 1.51, 17.0], [-2.8, 4.39, 17.0], [0.09, 6.27, 17.0], [0.03, 2.73, 17.9], [2.36, 7.86, 17.91], [-2.07, 4.85, 18.36], [-0.57, 5.76, 18.37], [2.37, 9.59, 18.42], [0.04, 1.02, 18.44], [-0.58, 4.02, 18.89], [-2.08, 6.57, 18.9], [-2.11, 3.83, 19.79], [0.43, 5.25, 19.79], [-0.54, 6.77, 19.8], [-1.8, 1.49, 19.79], [-2.97, 5.34, 19.79], [5.17, 8.23, 19.8], [-2.86, 2.44, 19.81], [-2.07, 6.56, 20.7], [-0.59, 4.03, 20.69], [0.01, 1.0, 21.17], [2.35, 9.6, 21.19], [-0.56, 5.74, 21.2], [-2.11, 4.86, 21.22], [2.35, 7.87, 21.71], [0.01, 2.75, 21.7], [0.81, 7.58, 22.65], [3.33, 9.14, 22.63], [-3.47, 3.0, 22.63], [-3.81, 5.41, 23.1], [-0.88, 1.52, 22.6], [-2.75, 4.42, 22.59], [0.09, 6.16, 22.61], [0.01, 2.7, 23.49], [2.36, 7.93, 23.52], [2.27, 9.62, 24.11], [-0.01, 0.97, 24.0], [3.32, 4.35, 37.57], [1.8, 2.39, 37.11], [-5.12, 9.79, 36.71], [-0.47, 2.72, 36.48], [-3.65, 11.7, 36.88], [-2.29, 13.54, 36.27], [0.31, 0.46, 35.83], [4.61, 6.09, 35.65], [-6.09, 11.79, 35.19], [-5.72, 9.06, 34.49], [-7.3, 7.0, 34.21], [-3.06, 12.53, 34.08], [5.47, 7.22, 33.34], [3.98, 5.28, 33.15], [1.04, 1.43, 33.21], [2.45, 3.3, 33.0], [1.71, 5.62, 32.35], [0.13, 3.55, 32.07], [-1.42, 1.5, 31.85], [4.86, 6.47, 31.08], [3.32, 4.42, 30.86], [1.74, 2.36, 30.58], [1.0, 4.68, 29.88], [-0.53, 2.7, 29.78], [2.41, 6.55, 29.73], [3.83, 8.41, 29.64], [0.28, 0.5, 28.89], [4.61, 6.06, 28.62], [3.05, 4.06, 28.38], [0.35, 3.86, 27.71], [-7.31, 7.03, 27.37], [-3.01, 12.56, 27.07], [-3.77, 14.87, 26.43], [3.97, 5.26, 26.21], [0.94, 1.44, 26.29], [2.43, 3.25, 26.15], [1.68, 5.63, 25.77], [0.11, 3.65, 25.32], [4.11, 7.13, 24.42], [-5.36, 12.28, 23.75], [-2.85, 9.46, 37.57], [-4.36, 7.5, 37.11], [-2.03, 7.24, 36.71], [-6.64, 7.83, 36.48], [-0.56, 9.14, 36.88], [0.79, 10.98, 36.27], [-5.86, 5.57, 35.83], [-1.56, 11.2, 35.65], [-3.0, 9.23, 35.19], [-2.64, 6.51, 34.49], [-4.21, 4.45, 34.21], [0.02, 9.97, 34.08], [-0.7, 12.33, 33.34], [-2.19, 10.39, 33.15], [-5.13, 6.54, 33.21], [-3.72, 8.41, 33.0], [-4.46, 10.73, 32.35], [-6.04, 8.66, 32.07], [-7.58, 6.61, 31.85], [-1.31, 11.58, 31.08], [-2.85, 9.53, 30.86], [-4.43, 7.47, 30.58], [-5.16, 9.79, 29.87], [-6.7, 7.82, 29.75], [-3.73, 11.64, 29.74], [-2.34, 13.52, 29.62], [-5.86, 5.63, 28.88], [-1.56, 11.23, 28.57], [-3.1, 9.2, 28.38], [-5.82, 9.02, 27.7], [-4.26, 4.39, 27.5], [0.07, 10.02, 27.16], [-0.65, 12.3, 26.41], [-2.14, 10.3, 26.1], [-5.1, 6.46, 26.18], [-3.74, 8.37, 26.22], [-4.47, 10.65, 25.65], [-6.07, 8.58, 25.26], [-7.59, 6.38, 25.01], [-0.96, 11.49, 24.17], [0.24, 6.91, 37.57], [-1.28, 4.95, 37.11], [1.05, 4.68, 36.71], [-3.56, 5.28, 36.48], [2.52, 6.58, 36.88], [3.88, 8.43, 36.27], [-2.78, 3.01, 35.83], [1.53, 8.64, 35.65], [0.08, 6.68, 35.19], [0.44, 3.95, 34.49], [-1.13, 1.89, 34.21], [3.1, 7.42, 34.08], [2.39, 9.77, 33.34], [0.89, 7.83, 33.15], [-2.04, 3.99, 33.21], [-0.63, 5.86, 33.0], [-1.38, 8.17, 32.35], [-2.96, 6.11, 32.07], [-4.5, 4.06, 31.85], [1.78, 9.02, 31.08], [0.23, 6.98, 30.86], [-1.34, 4.91, 30.58], [-2.1, 7.24, 29.84], [-3.61, 5.27, 29.76], [-0.67, 9.1, 29.74], [0.74, 10.96, 29.66], [-2.78, 3.05, 28.91], [1.53, 8.7, 28.59], [-0.03, 6.67, 28.4], [-2.71, 6.47, 27.61], [-1.18, 1.89, 27.41], [3.16, 7.53, 27.18], [2.45, 9.79, 26.26], [0.87, 7.89, 26.22], [-2.07, 4.03, 26.36], [-0.65, 5.88, 26.26], [-1.26, 8.09, 25.29], [-2.83, 6.21, 25.03], [-4.36, 4.1, 25.03], [-1.14, 4.91, 23.72]], "largest_force_eV_per_A": 0.17}, "notes_on_the_results": {"warnings": ["Alone, the slab of B₄C has states deep in its gap, as a face that isn't fully reconstructed does. Its bare levels, the dipole and the work may therefore be far from a real surface's, and so may the line-up where the crystals hardly bond.", "The joined cell has rearranged, moving an atom of Al in CuAl by 5.1 Å, and another search could end elsewhere.", "Alone, the slab of B₄C has rearranged, moving an atom of B by 2.1 Å. Its bare levels are that slab's, and the work is measured against it.", "Alone, the slab of CuAl has rearranged, moving an atom of Al by 1.3 Å. Its bare levels are that slab's, and the work is measured against it.", "The method joins the film to the table's slab again only where under 0.5 J/m² of work is left, so this joined cell is the search's own, and may not be the lowest. A lower one would have a higher work, and could have another line-up and dipole.", "The comparison with measurements had each search's own bare slabs and joined cell, so it doesn't test a work that is found this way."]}, "run_times": ["structure search with the learned potential PET-MAD and D3 (390 atoms): 2,385 s on 16 vCPUs (Intel Xeon).", "r²SCAN+rVV10 potentials and edges of a bulk crystal in our DFT code (15 atoms): 5 s on 16 vCPUs (AMD EPYC).", "HSE06 band edges of a bulk crystal in our DFT code (15 atoms): 6 s on 16 vCPUs (AMD EPYC).", "r²SCAN+rVV10 relaxation of a slab in our DFT code, 7 runs (120 to 390 atoms): 177 to 3,015 s each on 16 vCPUs (AMD EPYC, Intel Xeon).", "r²SCAN+rVV10 single point of a slab in our DFT code, 3 runs (390 atoms): 403 to 610 s each on 60 vCPUs (AMD EPYC, Intel Xeon).", "r²SCAN+rVV10 single point of a slab in our DFT code, 4 runs (120 to 270 atoms): 148 to 386 s each on 16 vCPUs (AMD EPYC, Intel Xeon).", "r²SCAN+rVV10 single point of the table's slab in our DFT code (270 atoms): 288 s on 16 vCPUs (AMD EPYC).", "HSE06 band edges of B₄C, at listed points and over the zone, in our DFT code (15 atoms): 14 s on 16 vCPUs (AMD EPYC)."]}